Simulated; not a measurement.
{"material": "amorphous Sb₂₃Se₇₇", "family": "chalcogenide glasses", "design": {"Ge": 0, "As": 0, "Sb": 23, "Si": 0, "Ga": 0, "chalcogens": {"Se": 100}}, "nominal_atomic_percent": {"Sb": 23, "Se": 77.0}, "method": "One small cell of this glass. Two learned potentials were used, both NEPs fitted to r²SCAN-D3. The second is the first, fitted further with 1,739 structures of Sb with S, Se or Te. The second quenched this cell from the melt, at the density of its own larger glasses. The first's quench, which is also among the runs, only gave the glass's own record its density. r²SCAN-D3 in the DFT code relaxed the atoms without spin, with the volume held, and HSE06 was run on the result. A gap lies between a cell's highest filled and lowest empty levels at Γ. The gap without tail states leaves about four orbitals per hundred atoms out of each band. The formation energy is from the elements' crystals, with no correction. The quench is many orders of magnitude faster than any real melt's, and the glass has no hydrogen or pores, so a deposited film may be denser or lighter. This composition may crystallise or unmix when it is really melted. The potentials' structures are approximate, which can leave the gaps a little too narrow, and the second's haven't been compared with measurements. No glass with Sb and without Ge was compared with measurements.", "check_against_measurements": "None of these values has been checked against measurements.", "atoms_in_the_cell": {"Sb": 18, "Se": 60}, "shows_crystalline_order": false, "formation_energy_ev_per_atom": -0.052, "r2scan_gap_ev": null, "r2scan_gap_without_tail_states_ev": 1.331, "hse06_gap_ev": null, "hse06_gap_without_tail_states_ev": 1.754, "relaxation": {"converged": true, "largest_force_left_ev_per_angstrom": 0.052}, "structure_from_the_learned_potential": {"cubic_cell_side_angstrom": 13.458, "positions_angstrom": {"Sb": [[8.938, 10.642, 2.048], [9.264, 2.877, 8.868], [2.003, 9.364, 1.725], [6.521, 1.588, 13.159], [11.107, 1.46, 12.032], [4.627, 1.404, 9.197], [12.31, 10.762, 3.991], [10.417, 7.172, 3.305], [13.186, 8.683, 6.993], [12.631, 1.278, 3.089], [3.527, 2.141, 5.405], [12.83, 4.7, 5.522], [6.912, 0.425, 3.135], [0.483, 2.111, 9.854], [3.295, 12.804, 12.184], [5.319, 9.796, 13.395], [9.378, 8.276, 12.999], [2.66, 11.919, 6.121]], "Se": [[10.771, 4.206, 1.568], [4.215, 8.006, 1.435], [11.273, 8.308, 8.77], [1.584, 9.567, 8.657], [12.552, 13.454, 10.451], [9.038, 11.46, 8.272], [12.407, 2.314, 7.003], [0.354, 5.031, 1.001], [11.738, 9.996, 10.289], [8.505, 0.535, 1.082], [5.98, 3.18, 5.302], [6.938, 4.121, 8.999], [7.814, 8.23, 1.638], [7.508, 6.949, 6.041], [6.592, 11.313, 2.919], [8.939, 4.964, 12.133], [6.184, 8.172, 11.461], [8.817, 1.144, 10.755], [8.491, 4.454, 0.948], [3.276, 11.611, 2.121], [3.18, 3.058, 7.8], [11.434, 8.375, 1.203], [8.182, 1.364, 7.005], [2.705, 6.376, 7.084], [1.834, 3.583, 2.171], [2.018, 8.785, 4.377], [3.079, 10.2, 12.079], [10.1, 9.425, 4.693], [4.864, 1.189, 1.705], [10.729, 5.668, 6.912], [0.234, 13.431, 0.51], [1.866, 12.687, 3.691], [7.033, 9.961, 10.178], [10.864, 12.907, 3.608], [5.793, 9.912, 8.158], [5.696, 6.769, 4.533], [2.195, 4.602, 4.261], [1.891, 2.316, 12.171], [5.848, 4.693, 3.508], [10.679, 3.079, 3.647], [2.819, 13.03, 9.594], [4.851, 13.353, 6.157], [5.897, 12.863, 11.824], [9.949, 13.259, 7.085], [1.723, 6.177, 12.913], [12.756, 11.228, 6.534], [0.54, 5.673, 7.701], [8.942, 10.84, 12.868], [0.267, 1.094, 5.539], [12.022, 3.615, 10.88], [8.862, 5.039, 5.622], [7.448, 10.749, 6.707], [3.925, 9.791, 5.286], [13.133, 8.988, 11.933], [6.743, 4.757, 11.257], [12.924, 6.963, 4.009], [3.094, 7.798, 8.901], [3.992, 2.966, 11.342], [12.968, 11.276, 0.721], [0.096, 6.743, 11.306]]}}, "structure_relaxed_by_dft": {"cubic_cell_side_angstrom": 13.458, "positions_angstrom": {"Sb": [[8.835, 11.119, 1.704], [9.501, 2.527, 8.838], [2.092, 8.926, 1.81], [6.303, 1.434, 0.144], [10.939, 1.004, 11.96], [4.621, 1.216, 9.514], [12.35, 10.516, 4.021], [10.361, 7.351, 2.939], [13.132, 8.584, 7.168], [13.215, 0.954, 3.103], [3.411, 1.913, 5.468], [13.033, 4.958, 5.219], [6.745, 0.189, 3.557], [0.192, 2.786, 10.224], [3.008, 12.53, 12.34], [5.423, 9.335, 13.265], [9.534, 8.498, 12.687], [2.941, 11.616, 6.082]], "Se": [[11.076, 3.816, 1.328], [4.348, 7.663, 1.5], [11.293, 8.576, 9.107], [1.685, 9.659, 8.449], [12.587, 0.436, 9.993], [9.032, 11.462, 7.486], [12.464, 2.666, 6.709], [0.385, 5.494, 0.73], [11.658, 10.715, 9.975], [8.482, 0.485, 1.336], [5.177, 3.8, 5.712], [8.047, 4.66, 9.44], [8.057, 8.365, 1.354], [7.327, 6.383, 6.309], [6.493, 11.183, 2.823], [7.852, 5.433, 13.246], [6.183, 7.851, 11.216], [8.685, 0.89, 10.634], [8.662, 4.152, 1.552], [3.049, 11.389, 1.988], [3.13, 2.681, 7.947], [11.618, 8.314, 0.865], [7.735, 1.638, 7.111], [3.137, 6.509, 7.29], [1.604, 3.795, 1.832], [2.177, 8.526, 4.46], [3.035, 9.87, 12.232], [10.036, 9.414, 4.502], [4.733, 1.241, 2.25], [11.117, 5.818, 7.008], [0.055, 0.132, 0.485], [1.786, 12.3, 3.703], [6.837, 10.0, 10.36], [11.213, 12.839, 3.506], [5.623, 10.767, 8.51], [6.528, 6.684, 4.14], [1.997, 4.483, 4.036], [1.825, 2.167, 12.237], [5.814, 4.471, 3.518], [11.392, 3.241, 3.577], [2.801, 12.882, 9.731], [5.026, 13.259, 5.946], [5.637, 12.77, 12.273], [9.16, 13.437, 6.227], [1.662, 6.413, 12.385], [12.763, 11.12, 6.523], [0.98, 5.537, 7.542], [8.977, 11.023, 12.531], [0.271, 0.918, 5.949], [11.459, 3.54, 11.453], [9.111, 4.833, 6.271], [7.149, 10.274, 6.773], [4.186, 9.616, 5.08], [13.338, 10.49, 11.723], [6.98, 4.122, 11.423], [12.969, 7.1, 3.704], [3.13, 7.905, 9.123], [3.853, 2.997, 11.388], [12.563, 11.401, 0.303], [13.431, 7.022, 11.037]]}}, "notes_on_the_results": {"why_null": "Values of r2scan_gap_ev and hse06_gap_ev that aren't known to be sound are left out."}, "run_times": ["the first learned potential's quench at 0.5 K/ps in LAMMPS, 4 melts to a run, 4 runs (400 atoms): 6,421 to 6,570 s each on 4 vCPUs (AMD EPYC).", "the second learned potential's quench at 0.5 K/ps in LAMMPS, 16 melts to a run: 4,441 s on 16 vCPUs (Intel Xeon).", "the second learned potential's quench of small cells in LAMMPS, 6 cells to a run: 155 s on 8 vCPUs (AMD EPYC).", "r²SCAN-D3 relaxation of the atoms in the DFT code, 6 cells to a run: 281 s on 16 vCPUs (AMD EPYC).", "HSE06 single point, 6 cells to a run: 548 s on 16 vCPUs (Intel Xeon).", "r²SCAN-D3 single point, 6 cells to a run: 82 s on 16 vCPUs (Intel Xeon)."]}